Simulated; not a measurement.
{"reaction": "Hf(CH3O)4 + PH3 → Hf(CH3O)3(PH2) + CH3OH", "what": "Protolysis in the gas: the PH2 of PH3 takes the place of CH3O on Hf, and that leaves with its H.", "about": "One reaction of two uncharged molecules in the gas. The first is a precursor for atomic layer or chemical vapour deposition, a fragment of one or the product of its earlier exchanges, and the other a co-reactant, etchant, by-product or radical that it may meet. Such reactions run where doses overlap, and are only analogues of those on a surface. The reaction was listed by rule, so the same pair may react faster in another way, and its molecules may never have been made. Each is taken as a monomer, though some, such as BH3 and many of Al's, dimerise. Formulas show which atoms are joined, and no multiple bonds.", "method": {"program": "PySCF 2.15.1, in Gaussian basis sets with density fitting. Elements beyond Kr have scalar-relativistic core potentials, and lighter ones no relativity.", "search": "The learned potential OrbMol-v2 searched each molecule's shapes, conformers and spins. It sought the path from random guesses with the bonds half made, and by drawing the free molecules together, and followed each saddle down on both sides. Isomers of one complex are taken to interconvert freely.", "structures": "The lowest few forms of each molecule and the lowest path's saddles were relaxed in ωB97X-D3(BJ), in def2-TZVP with def2-SVP on C and H. So were that path's intermediates, and the reactants' complex and the deepest one where the potential binds them by over 34 kJ/mol, in one whole spin. That functional also gave the harmonic vibrations (by finite differences), the dipoles, the Mayer bond orders and the Hirshfeld charges, whose free atoms are spherical, spin-restricted Hartree–Fock ones.", "energies": "Single points on those structures in def2-TZVPD, with no counterpoise correction. ωB97M-V is the main method, and each molecule has the spin that is lowest in it. Open shells are unrestricted, and so is a singlet saddle, pair's complex or molecule with a partly filled d shell, where ωB97X-D3(BJ) finds that lower. Those states were tested for stability only in that functional, from which the others start. The d⁰ molecules of Cr, Ru and Os were tested too, unless a doubt says otherwise, but are taken as open shells only where all four functionals prefer that by 8 kJ/mol or more, since exact exchange favours it. Other singlet molecules are restricted and untested. r²SCAN has no exact exchange, and usually puts barriers too low. Spin–orbit coupling is left out, but for the levels of free O, OH and halogen atoms, which are from separate first-order PBE0 runs in our DFT code.", "CCSD(T)": "On restricted Hartree–Fock orbitals with a frozen core, in def2-TZVPP, plus MP2's change on going to def2-QZVPP. It isn't extrapolated to a complete basis. Transition metals' outer s and p shells, and the d shells of Ga to Br and In to I, are correlated in these valence bases with no counterpoise correction, which overbinds their saddles and complexes (by up to 26 kJ/mol, or 39%, in a few tests in MP2).", "thermal_terms": "Ideal gases at 1 bar, of rigid rotors with unscaled harmonic vibrations, each in one conformer. The entropy of modes under about 100 cm⁻¹ is damped by Grimme's formula. All the methods share these terms.", "rates": "Transition-state theory from the free reactants over each saddle, with Eckart's tunnelling. That is in series with their meeting, as hard spheres 5 Å across, and with the products' parting, by detailed balance with such a meeting (or for a single product, with its falling apart at kT/h). They're forward rates, in the limit of high pressure, with any complex in a steady state. An error of 10 kJ/mol changes one eightfold at 300 °C. The shared entropies' error can be tenfold too, and isn't in the spread."}, "known_errors": ["Against measurements on small molecules, ωB97M-V missed three of our five marks. Its reaction enthalpies are off by 7 kJ/mol on average (8%) in 27 cases with no transition metal, which passed, and by 20 (24%) in 14 with one, which missed. Its 16 rates of abstraction are off threefold on average, which passed. Its 12 other rates are off twentyfold, and their changes between like cases by 106%, which missed. The worst are its only two of transition metals: Ti(NMe2)4 with NH3 is ten million times too slow, for no known reason, and Fe(CO)4 with H2, which changes spin, 20,000 times too fast. Its 20 activation energies are off by 7 kJ/mol (42%), which missed. In that order CCSD(T), which lacks that Ti case, is off by 6%, 16%, elevenfold, eightfold and 21%. Four more cases have no calculated rate. Nearly all the rates are of silanes and germanes, and none is of Mo, W, Ru, Rh or Ir, nor of an exchange between centres, a silylation, an addition to an oxo or a transfer of O.", "In 47 random cases with a rate, most of them small, a separate search from other random starts gave one over ten times higher in 1 (2%), by 300,000 times, and over ten times lower in 2.", "DFT refines only the potential's lowest saddle for a stage, unless that fails. "], "molecules": {"Hf(CH3O)4": {"spin": "singlet", "reacting_bonds": ["Hf–O 1.93 Å, order 0.98"], "charges_e": ["Hf +0.88"], "dipole_D": 0.02, "symmetry_number": 12}, "PH3": {"spin": "singlet", "reacting_bonds": ["H–P 1.42 Å, order 0.98"], "dipole_D": 0.72, "symmetry_number": 3}, "Hf(CH3O)3(PH2)": {"spin": "singlet", "reacting_bonds": ["Hf–P 2.60 Å, order 0.94"], "charges_e": ["Hf +0.78"], "dipole_D": 3.76, "symmetry_number": 1}, "CH3OH": {"spin": "singlet", "reacting_bonds": ["H–O 0.96 Å, order 0.98"], "dipole_D": 1.78, "symmetry_number": 1}}, "reaction_enthalpy_at_298_K_kJ_mol": {"ωB97M-V": 111.1, "PW6B95-D3(BJ)": 108.9, "PBE0-D3(BJ)": 99.7, "r²SCAN-D4": 108.3, "CCSD(T)": 110.4, "range": "11.4 kJ/mol, 11% of their mean size", "signs": "agree"}, "of_which_zero_point_kJ_mol": 7.6, "reaction_entropy_at_298_K_J_mol_K": 27.5, "ωB97M-V_reaction_free_energy_at_1_bar_kJ_mol": {"100 °C": 100.0, "200 °C": 95.9, "300 °C": 91.6, "400 °C": 87.0}, "paths": [{"whole_spin": "singlet", "tries": 176, "path": "The lowest found. A lower one may exist.", "stages": [{"saddle_between": "the reactants' complex and the products' complex, by descents on the potential, whose saddle is like this one", "imaginary_mode_cm-1": "1050i", "enthalpy_over_the_free_reactants_at_298_K_kJ_mol": {"ωB97M-V": 102.9, "PW6B95-D3(BJ)": 103.0, "PBE0-D3(BJ)": 87.4, "r²SCAN-D4": 85.1, "range": "17.9 kJ/mol, 19% of their mean size", "signs": "agree"}, "of_which_zero_point_kJ_mol": -0.1, "entropy_at_298_K_J_mol_K": -143.1, "parting": ["Hf–O 2.13 Å, order 0.56", "H–P 1.74 Å, order 0.50"], "forming": ["Hf–P 2.97 Å, order 0.41", "H–O 1.21 Å, order 0.41"], "charge_on_the_first_reactants_atoms_e": 0.06, "structure_Å": "Hf 0.00 0.00 0.00; C 1.16 -2.65 -1.55; H 0.50 -2.83 -2.42; H 0.79 -3.23 -0.69; H 2.18 -3.00 -1.81; O 1.19 -1.27 -1.23; C -2.87 1.59 -0.36; H -3.79 1.00 -0.22; H -2.83 1.93 -1.41; H -2.93 2.48 0.29; O -1.74 0.83 -0.04; C 1.91 1.87 1.93; H 1.33 2.76 2.22; H 2.88 2.19 1.52; H 2.09 1.26 2.83; O 1.21 1.13 0.97; C -1.43 -2.06 1.97; H -1.08 -2.06 3.02; H -1.66 -3.10 1.68; H -2.37 -1.48 1.92; O -0.46 -1.51 1.13; P 0.35 1.05 -2.75; H 0.94 -0.42 -2.06; H -1.06 0.89 -2.65; H 0.43 2.00 -1.69"}], "lowest_complexes_found": [{"what": "the products' complex", "enthalpy_over_the_free_reactants_at_298_K_kJ_mol": {"ωB97M-V": 55.1, "PW6B95-D3(BJ)": 58.9, "PBE0-D3(BJ)": 49.6, "r²SCAN-D4": 53.1, "range": "9.3 kJ/mol, 17% of their mean size", "signs": "agree"}, "entropy_at_298_K_J_mol_K": -135.1, "parting": ["Hf–O 2.36 Å, order 0.29", "H–P 3.73 Å, order 0.00"], "forming": ["Hf–P 2.63 Å, order 0.92", "H–O 0.97 Å, order 0.92"], "charge_on_the_first_reactants_atoms_e": 0.07}]}], "rates": {"°C": [100, 200, 300, 400], "log10_rate_constant_cm3_per_molecule_and_s": {"ωB97M-V": [-28.2, -24.9, -22.7, -21.1], "PW6B95-D3(BJ)": [-28.2, -24.9, -22.7, -21.1], "PBE0-D3(BJ)": [-26.1, -23.2, -21.3, -19.9], "r²SCAN-D4": [-25.7, -23.0, -21.1, -19.7], "range": [2.5, 1.9, 1.6, 1.4]}, "ωB97M-V_log10_chance_per_collision": [-18.8, -15.6, -13.4, -11.8], "ωB97M-V_limited_at_300_°C_by": "a saddle", "ωB97M-V_tunnelling_factor_at_the_highest_saddle": [1.0, 1.0, 1.0, 1.0]}, "run_times": ["search over shapes, conformers and spins, with the learned potential OrbMol-v2, 4 runs (4 to 21 atoms): 12 to 78 s each on 4 vCPUs (AMD EPYC, Intel Xeon).", "ωB97X-D3(BJ) relaxations and vibrations, and single points in four functionals, in PySCF, 2 runs (19 to 21 atoms): 1,552 to 1,650 s each on 8 vCPUs (AMD EPYC).", "ωB97X-D3(BJ) relaxations and vibrations, and single points in four functionals, in PySCF, 2 runs (4 to 6 atoms): 21 to 31 s each on 4 vCPUs (AMD EPYC).", "search for a reaction's path, with the learned potential OrbMol-v2, 2 runs (25 atoms): 884 to 1,085 s each on 16 vCPUs (AMD EPYC).", "ωB97X-D3(BJ) saddle search and vibrations, and single points in four functionals, in PySCF (25 atoms): 1,586 s on 16 vCPUs (AMD EPYC).", "ωB97X-D3(BJ) relaxation of a complex, its vibrations, and single points in four functionals, in PySCF (25 atoms): 1,533 s on 16 vCPUs (AMD EPYC).", "CCSD(T) in a triple-zeta basis, and MP2 in that and a quadruple-zeta one, in PySCF, 2 runs (19 to 21 atoms): 6,277 to 6,941 s each on 32 vCPUs (AMD EPYC).", "CCSD(T) in a triple-zeta basis, and MP2 in that and a quadruple-zeta one, in PySCF, 2 runs (4 to 6 atoms): 7 to 21 s each on 4 vCPUs (AMD EPYC)."]}